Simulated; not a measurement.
{"formula": "Y2Rh7P4", "space_group": "Pmn2_1", "property": "plasma frequency and Fermi velocity", "method": {"name": "r²SCAN", "program": "The DFT code and BoltzTraP2 26.3.1", "known_error": "In our tests on 28 metals, its plasma frequencies missed the measured ones by 13% in the median and were mostly too high, most of all in the magnets Fe and FeSn, at 1.7 and 2.6 times the measured."}, "notes": ["BoltzTraP2 interpolated the bands from 252 irreducible k-points. The sums over the Fermi surface are at 300 K, without spin–orbit coupling. The plasma frequency is Drude's, unscreened. All electrons are taken to have one mean free path λ, which isn't calculated. Correlations that make electrons heavier are left out."], "values": {"plasma_frequency_eV": 2.16, "rms_fermi_velocity_1e5_m_per_s": 2.37, "resistivity_times_mean_free_path_1e-16_ohm_m2": 27.4, "lowest_plasma_frequency_eV": 1.05, "highest_plasma_frequency_eV": 2.56, "resistivity_times_mean_free_path_along_best_axis_1e-16_ohm_m2": 18.0, "resistivity_times_mean_free_path_along_worst_axis_1e-16_ohm_m2": 87.8}, "structure": {"cell": {"a": 3.909, "b": 9.566, "c": 10.689}, "sites": [["Y", "2a", 0, 0.0579, 0], ["Y", "2a", 0, 0.4496, 0.2167], ["Rh", "2a", 0, 0.0557, 0.6935], ["Rh", "2a", 0, 0.0968, 0.3048], ["Rh", "2a", 0, 0.3143, 0.7955], ["Rh", "2a", 0, 0.4145, 0.5191], ["Rh", "2a", 0, 0.7003, 0.4874], ["Rh", "2a", 0, 0.7168, 0.8739], ["Rh", "2a", 0, 0.7584, 0.1226], ["P", "2a", 0, 0.1793, 0.505], ["P", "2a", 0, 0.478, 0.9423], ["P", "2a", 0, 0.8116, 0.6769], ["P", "2a", 0, 0.8497, 0.3157]], "relaxed_in": "r²SCAN", "starting_structure": "a guess, made by putting other elements into another crystal's structure, and relaxing or resizing it with learned potentials"}, "ground_state": {"method": "r²SCAN", "program": "dft", "energy_above_hull_meV_per_atom": 1, "magnetic_order": "none"}, "notes_on_the_results": {"notes": ["The plasma frequency is 2.56 eV along a, 2.53 along c and 1.05 along b, with a root mean square of 2.16. On their own k-mesh, these sums have 0.49 states per eV and atom at the Fermi level.", "The resistivity times λ is 18.0 × 10⁻¹⁶ Ω m² along a, 23.4 along c and 87.8 along b, with a harmonic mean of 27.4."]}, "run_times": {"this_property": ["r²SCAN single point with band energies, 5 runs (26 atoms, 126 k-points): from 50 s (bands at 50 k-points) to 3.4 min (bands at 320 k-points) on 16 vCPUs (Intel Xeon), summing to 11 min.", "BoltzTraP2, band interpolation and Boltzmann transport, 3 runs (26 atoms, 11 bands): from 2 s (50 irreducible k-points) to 2 s (252 irreducible k-points) on 4 vCPUs (AMD EPYC), summing to 6 s.", "Together these used 2.9 vCPU-hours."]}}